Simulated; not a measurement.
{"material": "P6₃mc MgTe(10-10) on Aea2 Si₂CN₄(100)", "family": "junctions of semiconductors and insulators", "design": {"substrate": "Si2CN4", "film": "MgTe", "fit": 1}, "method": "One abrupt interface between two stoichiometric slabs in vacuum, at 0 K, with the film strained to the substrate. Indices are on the axes of each space group's standard setting. Each crystal was relaxed beforehand in r²SCAN+rVV10 in VASP. The learned potential PET-MAD ranked its faces and endings, and with D3 chose the arrangement, and but for magnetic metals and some other magnets set the film's thinning and inner displacements and each slab's far face, which DFT holds as they are. r²SCAN+rVV10 in our DFT code (PAW, 480 eV, dipole correction) relaxed up to 6 Å on each side of the interface, and the same atoms of each slab alone, for up to three pairs of endings. The values are those of the pair with the highest work of separation less the cost of its two cuts, which is the potential's less what the bare slabs gain in DFT. Band edges are those of the unstrained bulk crystals in HSE06, plus any spin–orbit shift from r²SCAN in VASP, lined up by the atoms' potentials in each slab's middle, and followed to the interface along any field there.", "check_against_measurements": {"summary": "The valence offsets were compared with published measurements on 103 pairs, whatever face was measured, and the conduction offsets on 40, many of them derived from measured gaps. They were 0.91 and 0.93 eV off (root mean square). Half of the valence offsets were within 0.38 eV, but 19 missed by over 1 eV, and the worst by 3.9 eV. Sorted afterwards, those with a face that is said to be made neutral by a partly filled plane, or with a warning of a field, did no better than predicting no change, and those with a gap of over 6 eV were about 1.2 eV off. The work and the dipole are unchecked. About a fifth of the library was added after this comparison: most of its magnets, ordered alloys and semimetals, every crystal of over 24 atoms, and those with Pr, Nd or a noble gas.", "properties": {"valence offset": {"bar": "missed, with a mean error in a change of 0.92 eV, against a bar of 0.35 and 1.76 for predicting no change", "least_change_taken_as_resolved": "0.95 eV"}, "conduction offset": {"bar": "missed, with a mean error in a change of 0.70 eV, against a bar of 0.35 and 1.42 for predicting no change", "least_change_taken_as_resolved": "0.95 eV"}}}, "known_limit": "Our DFT code often warns that a k-mesh, which is shifted off Γ, lacks the crystal's symmetry. For 107 bulk crystals with that warning, the HSE06 gaps were within 0.1 eV of VASP's. Its effect on the slabs is untested.", "warnings": ["Nothing tests how far the two crystals would react in time, or whether this interface could be grown. Other faces, endings or oxygen contents can give very different values."], "substrate": {"formula": "Si2CN4", "space_group": "Aea2", "lattice_lengths_A": [5.447, 13.937, 4.835], "face": "(100)", "cells_in_the_ending": 1, "outer_planes_before_relaxing": "SiN, CN₂ at 0.7 Å, SiN at 1.3 Å, SiN at 2.8 Å", "on_the_relaxed_bare_face": "each element's outermost atom lies at a depth of 0.0 Å for N, 0.4 Å for C and 0.5 Å for Si", "hse06_gap_eV": 5.77, "r2scan_rvv10_gap_without_spin_orbit_coupling_eV": 4.9, "spin_orbit_coupling_included": false, "bare_ionisation_energy_eV": 7.69, "bare_electron_affinity_eV": 1.92}, "film": {"formula": "MgTe", "space_group": "P6_3mc", "lattice_lengths_A": [4.554, 4.554, 7.436], "face": "(10-10)", "cells_in_the_ending": 1, "outer_planes_before_relaxing": "MgTe, MgTe at 1.3 Å", "on_the_relaxed_bare_face": "each element's outermost atom lies at a depth of 0.0 Å for Te and 0.9 Å for Mg", "note": "The lattice lengths are the unstrained crystal's, and the bare levels the strained film's.", "hse06_gap_eV": 3.11, "r2scan_rvv10_gap_without_spin_orbit_coupling_eV": 3.15, "spin_orbit_coupling_included": true, "bare_ionisation_energy_eV": 6.26, "bare_electron_affinity_eV": 3.15}, "fit": "4 cells of MgTe(10-10) on 4 of Si₂CN₄(100), with [0001] along [011], in 134.8 Å² and 276 atoms; the film is strained by +2.7% and −3.1% in the plane and +0.1% along its normal", "values": {"valence_offset_eV": 2.83, "conduction_offset_eV": 0.17, "work_of_separation_J_per_m2": 0.62, "shortest_distance_across_A": 2.1, "interface_dipole_eV": 1.4, "alignment": "staggered (type II), with the lower conduction edge in Si₂CN₄ and the higher valence edge in MgTe"}, "standard_errors": {}, "definitions": {"valence_offset_eV": "The film's valence edge less the substrate's.", "conduction_offset_eV": "The film's conduction edge less the substrate's.", "work_of_separation_J_per_m2": "The energy to part the interface into two relaxed slabs, with the film still strained.", "shortest_distance_across_A": "The shortest distance between an atom of the substrate and one of the film.", "interface_dipole_eV": "How far joining raises the film's levels against the substrate's, from where a common vacuum level puts them."}, "search": ["the learned potential PET-MAD, with D3's dispersion, relaxed 32 placings, and has a work of separation of 0.75 J/m² for this one", "Si₂CN₄ ends, before relaxing and in one cell of its face, in SiN, CN₂ at 0.7 Å, SiN at 1.3 Å, SiN at 2.8 Å", "MgTe ends, before relaxing and in one cell of its face, in MgTe, MgTe at 1.3 Å"], "other_endings": [], "bonding": "shortest distance across 2.10 Å (Mg–N, the film's atom first); contacts within 1.17 times their covalent radii and 0.7 Å of both atoms' shortest: Mg–N 4.5 per nm² at 2.10–2.47 Å, Te–Si 1.5 per nm² at 2.50–2.52 Å", "structure": {"cell_A": [[-2.418, 6.968, 0.0], [-16.923, -6.968, 0.0], [0.0, 0.0, 50.4]], "symbols": "N Si N C N Si N N Si N C N Si N N Si N C N Si N N Si N C N Si N N Si N C N Si N N Si N C N Si N N Si N C N Si N N Si N C N Si N N Si N C N Si N N Si N C N Si N N Si N C N Si N N Si N C N Si N N Si N C N Si N N Si N C N Si N N Si N C N Si N N Si N C N Si N N Si N C N Si N N Si N C N Si N N Si N C N Si N N Si N C N Si N N Si N C N Si N N Si N C N Si N N Si N C N Si N N Si N C N Si N N Si N C N Si N N Si N C N Si N N Si N C N Si N N Si N C N Si N Mg Te Mg Te Mg Te Mg Te Mg Te Mg Te Mg Te Mg Te Mg Te Mg Te Mg Te Mg Te Mg Te Mg Te Mg Te Mg Te Mg Te Mg Te Mg Te Mg Te Mg Te Mg Te Mg Te Mg Te Mg Te Mg Te Mg Te Mg Te Mg Te Mg Te Mg Te Mg Te Mg Te Mg Te Mg Te Mg Te Mg Te Mg Te Mg Te Mg Te", "substrate_atoms": 196, "positions_from_the_learned_potential_A": [[-10.4, 2.68, 6.81], [-11.89, 2.33, 7.3], [-12.62, 0.84, 7.23], [-12.38, -0.37, 7.26], [-7.4, -1.54, 7.29], [-9.69, 3.79, 7.82], [-10.42, -3.47, 8.1], [-7.99, -3.23, 9.44], [-9.67, -2.87, 9.56], [-9.94, -1.2, 9.74], [-9.89, -0.04, 10.04], [-9.9, 1.13, 10.33], [-9.67, 2.79, 10.67], [-10.42, -3.78, 10.83], [-10.41, 3.17, 12.18], [-12.08, 2.82, 12.33], [-12.36, 1.2, 12.72], [-12.33, -0.0, 12.86], [-7.53, -1.2, 13.0], [-7.25, -2.82, 13.38], [-10.41, -3.17, 13.54], [-7.99, -3.17, 14.9], [-9.66, -2.82, 15.05], [-9.94, -1.2, 15.44], [-9.91, -0.0, 15.58], [-9.94, 1.2, 15.72], [-9.66, 2.82, 16.11], [-10.41, -3.8, 16.26], [-10.41, 3.17, 17.62], [-12.08, 2.82, 17.78], [-12.36, 1.2, 18.16], [-12.33, -0.0, 18.3], [-7.53, -1.2, 18.44], [-7.25, -2.82, 18.83], [-10.41, -3.17, 18.98], [-7.98, -3.17, 20.36], [-9.65, -2.8, 20.5], [-9.94, -1.18, 20.89], [-9.91, 0.01, 21.05], [-9.95, 1.2, 21.23], [-9.65, 2.82, 21.57], [-10.39, -3.76, 21.74], [-10.36, 3.26, 23.1], [-12.0, 2.84, 23.25], [-12.12, 1.08, 23.44], [-12.09, 0.01, 23.95], [-6.73, -1.23, 23.2], [-6.95, -2.68, 24.16], [-10.28, -3.37, 24.55], [-5.57, 2.68, 6.81], [-7.06, 2.33, 7.3], [-7.78, 0.84, 7.23], [-7.54, -0.37, 7.26], [-4.99, 5.42, 7.29], [-4.86, 3.79, 7.82], [-8.01, 3.5, 8.1], [-5.57, 3.74, 9.44], [-7.25, 4.1, 9.56], [-5.11, -1.2, 9.74], [-5.05, -0.04, 10.04], [-5.06, 1.13, 10.33], [-4.83, 2.79, 10.67], [-8.0, 3.19, 10.83], [-5.57, 3.17, 12.18], [-7.25, 2.82, 12.33], [-7.53, 1.2, 12.72], [-7.5, -0.0, 12.86], [-5.11, 5.77, 13.0], [-4.83, 4.15, 13.38], [-7.99, 3.8, 13.54], [-5.57, 3.8, 14.9], [-7.25, 4.15, 15.05], [-5.11, -1.2, 15.44], [-5.08, -0.0, 15.58], [-5.11, 1.2, 15.72], [-4.83, 2.82, 16.11], [-7.99, 3.17, 16.26], [-5.57, 3.17, 17.62], [-7.25, 2.82, 17.78], [-7.53, 1.2, 18.16], [-7.5, -0.0, 18.3], [-5.11, 5.77, 18.44], [-4.83, 4.15, 18.83], [-7.99, 3.8, 18.98], [-5.57, 3.73, 20.3], [-7.24, 4.07, 20.49], [-4.97, -1.26, 20.87], [-4.86, -0.08, 20.9], [-4.78, 1.12, 20.94], [-4.82, 2.7, 21.42], [-7.95, 3.08, 21.7], [-5.54, 3.05, 22.94], [-7.2, 2.75, 23.23], [-7.33, 1.06, 23.73], [-7.01, -0.08, 23.43], [-4.58, 5.67, 23.3], [-4.26, 4.06, 23.42], [-7.98, 3.44, 24.53], [-17.66, -4.29, 6.81], [-2.22, 2.33, 7.3], [-2.95, 0.84, 7.23], [-2.7, -0.37, 7.26], [-17.08, -1.54, 7.29], [-16.94, -3.18, 7.82], [-3.17, 3.5, 8.1], [-17.66, -3.23, 9.44], [-2.42, 4.1, 9.56], [-2.69, 5.76, 9.74], [-0.22, -0.04, 10.04], [-17.15, -5.84, 10.33], [-16.92, -4.18, 10.67], [-3.16, 3.19, 10.83], [-17.66, -3.8, 12.18], [-2.41, 2.82, 12.33], [-2.69, 1.2, 12.72], [-2.66, -0.0, 12.86], [-17.2, -1.2, 13.0], [-16.92, -2.82, 13.38], [-3.15, 3.8, 13.54], [-17.66, -3.17, 14.9], [-2.41, 4.15, 15.05], [-2.69, 5.77, 15.44], [-0.24, -0.0, 15.58], [-17.2, -5.77, 15.72], [-16.92, -4.15, 16.11], [-3.15, 3.17, 16.26], [-17.66, -3.8, 17.62], [-2.41, 2.82, 17.78], [-2.69, 1.2, 18.16], [-2.66, -0.0, 18.3], [-17.2, -1.2, 18.44], [-16.92, -2.82, 18.83], [-3.15, 3.8, 18.98], [-17.7, -3.2, 20.31], [-2.43, 4.23, 20.48], [-2.62, 5.89, 20.75], [-16.87, -6.89, 20.89], [-16.6, -5.72, 21.04], [-16.84, -4.13, 21.45], [-3.25, 3.42, 21.85], [-17.58, -3.68, 22.94], [-2.23, 2.74, 23.25], [-2.21, 1.08, 23.01], [-2.17, -0.1, 23.2], [-17.06, -0.88, 23.08], [-16.45, -2.42, 23.25], [-3.16, 3.39, 24.48], [-12.82, -4.29, 6.81], [-14.31, -4.64, 7.3], [-15.04, -6.13, 7.23], [-17.21, -0.37, 7.26], [-12.24, -1.54, 7.29], [-12.11, -3.18, 7.82], [-15.26, -3.47, 8.1], [-12.83, -3.23, 9.44], [-14.5, -2.87, 9.56], [-14.78, -1.2, 9.74], [-14.72, -0.04, 10.04], [-14.73, 1.13, 10.33], [-12.08, -4.18, 10.67], [-15.25, -3.78, 10.83], [-12.82, -3.8, 12.18], [-14.5, -4.15, 12.33], [-14.78, -5.77, 12.72], [-17.17, -0.0, 12.86], [-12.36, -1.2, 13.0], [-12.08, -2.82, 13.38], [-15.24, -3.17, 13.54], [-12.82, -3.17, 14.9], [-14.5, -2.82, 15.05], [-14.78, -1.2, 15.44], [-14.75, -0.0, 15.58], [-14.78, 1.2, 15.72], [-12.08, -4.15, 16.11], [-15.24, -3.8, 16.26], [-12.82, -3.8, 17.62], [-14.5, -4.15, 17.78], [-14.78, -5.77, 18.16], [-17.17, -0.0, 18.3], [-12.36, -1.2, 18.44], [-12.08, -2.82, 18.83], [-15.24, -3.17, 18.98], [-12.84, -3.1, 20.38], [-14.47, -2.58, 20.43], [-14.67, -0.92, 20.58], [-14.72, 0.21, 21.0], [-14.85, 1.33, 21.42], [-12.08, -3.99, 21.66], [-15.35, -3.25, 21.86], [-12.79, -3.45, 23.16], [-14.44, -3.78, 23.4], [-14.63, -5.47, 23.48], [-17.0, 0.32, 23.29], [-12.11, -1.07, 24.58], [-11.85, -2.82, 24.48], [-15.33, -2.79, 24.43], [-7.39, 4.82, 42.71], [-6.6, 2.44, 43.59], [-4.24, 2.71, 42.17], [-3.37, -0.01, 42.01], [-3.05, -0.84, 39.35], [-4.59, 3.49, 39.45], [-2.16, 3.55, 38.1], [-1.28, 0.91, 38.1], [-5.18, -1.67, 35.46], [-6.72, 2.65, 35.47], [-4.27, 2.68, 34.15], [-3.4, 0.04, 34.15], [-3.06, -0.8, 31.51], [-4.61, 3.52, 31.52], [-2.14, 3.53, 30.19], [-1.29, 0.89, 30.32], [-5.15, -1.76, 27.56], [-6.3, 2.71, 27.57], [-3.6, 2.67, 26.37], [-3.45, -0.06, 26.32], [-11.62, 3.08, 42.71], [-10.83, 0.7, 43.59], [-8.47, 0.97, 42.17], [-7.6, -1.75, 42.01], [-7.28, -2.59, 39.35], [-8.82, 1.74, 39.45], [-6.39, 1.81, 38.1], [-5.51, -0.83, 38.1], [-9.41, -3.42, 35.46], [-10.95, 0.91, 35.47], [-8.5, 0.94, 34.15], [-7.63, -1.7, 34.15], [-7.29, -2.55, 31.51], [-8.84, 1.78, 31.52], [-6.36, 1.78, 30.16], [-5.52, -0.87, 30.23], [-9.68, -3.59, 26.59], [-10.61, 1.15, 27.37], [-8.1, 1.69, 25.74], [-7.76, -1.63, 26.32], [-15.85, 1.33, 42.71], [-15.06, -1.04, 43.59], [-12.7, -0.78, 42.17], [-11.83, -3.5, 42.01], [-11.51, -4.33, 39.35], [-13.06, 0.0, 39.45], [-10.62, 0.07, 38.1], [-9.74, -2.57, 38.1], [-13.64, -5.16, 35.46], [-15.18, -0.83, 35.47], [-12.73, -0.8, 34.15], [-11.86, -3.44, 34.15], [-11.52, -4.29, 31.51], [-13.07, 0.04, 31.52], [-10.56, 0.03, 30.12], [-9.74, -2.62, 30.06], [-14.24, -5.51, 27.81], [-15.05, -0.72, 27.64], [-12.5, -0.67, 26.66], [-12.48, -3.45, 26.84], [-3.16, 6.56, 42.71], [-2.37, 4.18, 43.59], [-16.94, -2.52, 42.17], [-16.06, -5.24, 42.01], [-15.74, -6.07, 39.35], [-17.29, -1.74, 39.45], [-14.85, -1.67, 38.1], [-13.97, -4.32, 38.1], [-0.95, 0.07, 35.46], [-2.49, 4.39, 35.47], [-16.96, -2.54, 34.15], [-16.09, -5.19, 34.15], [-15.75, -6.03, 31.51], [-17.3, -1.7, 31.52], [-14.86, -1.65, 30.24], [-14.02, -4.3, 30.3], [-1.15, -0.21, 27.74], [-1.97, 4.47, 27.65], [-16.19, -2.9, 26.33], [-16.41, -5.57, 26.31]], "relaxed_positions_A": [[-10.4, 2.68, 6.81], [-11.89, 2.33, 7.3], [-12.62, 0.84, 7.23], [-12.38, -0.37, 7.26], [-7.4, -1.54, 7.29], [-9.69, 3.79, 7.82], [-10.42, -3.47, 8.1], [-7.99, -3.23, 9.44], [-9.67, -2.87, 9.56], [-9.94, -1.2, 9.74], [-9.89, -0.04, 10.04], [-9.9, 1.13, 10.33], [-9.67, 2.79, 10.67], [-10.42, -3.78, 10.83], [-10.41, 3.17, 12.18], [-12.08, 2.82, 12.33], [-12.36, 1.2, 12.72], [-12.33, 0.0, 12.86], [-7.53, -1.2, 13.0], [-7.25, -2.82, 13.38], [-10.41, -3.17, 13.54], [-7.99, -3.17, 14.9], [-9.66, -2.82, 15.05], [-9.94, -1.2, 15.44], [-9.91, 0.0, 15.58], [-9.94, 1.2, 15.72], [-9.66, 2.82, 16.11], [-10.41, -3.8, 16.26], [-10.41, 3.17, 17.62], [-12.08, 2.82, 17.78], [-12.36, 1.2, 18.16], [-12.33, 0.0, 18.3], [-7.53, -1.2, 18.44], [-7.25, -2.82, 18.83], [-10.41, -3.17, 18.98], [-7.98, -3.16, 20.35], [-9.65, -2.8, 20.52], [-9.95, -1.16, 20.85], [-9.92, 0.03, 21.03], [-9.96, 1.22, 21.19], [-9.66, 2.84, 21.59], [-10.38, -3.75, 21.75], [-10.37, 3.26, 23.1], [-12.01, 2.85, 23.29], [-12.15, 1.09, 23.45], [-12.11, 0.01, 23.95], [-6.63, -1.29, 23.22], [-6.94, -2.72, 24.19], [-10.29, -3.36, 24.58], [-5.57, 2.68, 6.81], [-7.06, 2.33, 7.3], [-7.78, 0.84, 7.23], [-7.54, -0.37, 7.26], [-4.99, 5.42, 7.29], [-4.86, 3.79, 7.82], [-8.01, 3.5, 8.1], [-5.57, 3.74, 9.44], [-7.25, 4.1, 9.56], [-5.11, -1.2, 9.74], [-5.05, -0.04, 10.04], [-5.06, 1.13, 10.33], [-4.83, 2.79, 10.67], [-8.0, 3.19, 10.83], [-5.57, 3.17, 12.18], [-7.25, 2.82, 12.33], [-7.53, 1.2, 12.72], [-7.5, 0.0, 12.86], [-5.11, 5.77, 13.0], [-4.83, 4.15, 13.38], [-7.99, 3.8, 13.54], [-5.57, 3.8, 14.9], [-7.25, 4.15, 15.05], [-5.11, -1.2, 15.44], [-5.08, 0.0, 15.58], [-5.11, 1.2, 15.72], [-4.83, 2.82, 16.11], [-7.99, 3.17, 16.26], [-5.57, 3.17, 17.62], [-7.25, 2.82, 17.78], [-7.53, 1.2, 18.16], [-7.5, 0.0, 18.3], [-5.11, 5.77, 18.44], [-4.83, 4.15, 18.83], [-7.99, 3.8, 18.98], [-5.57, 3.75, 20.3], [-7.24, 4.09, 20.5], [-5.0, -1.23, 20.82], [-4.87, -0.05, 20.87], [-4.76, 1.15, 20.89], [-4.82, 2.72, 21.43], [-7.96, 3.1, 21.7], [-5.55, 3.06, 22.94], [-7.21, 2.7, 23.24], [-7.33, 1.0, 23.56], [-6.95, -0.14, 23.35], [-4.52, 5.67, 23.24], [-4.28, 4.06, 23.49], [-8.01, 3.33, 24.54], [-17.66, -4.29, 6.81], [-2.22, 2.33, 7.3], [-2.95, 0.84, 7.23], [-2.7, -0.37, 7.26], [-17.08, -1.54, 7.29], [-16.94, -3.18, 7.82], [-3.17, 3.5, 8.1], [-17.66, -3.23, 9.44], [-2.42, 4.1, 9.56], [-2.69, 5.76, 9.74], [-0.22, -0.04, 10.04], [-17.15, -5.84, 10.33], [-16.92, -4.18, 10.67], [-3.16, 3.19, 10.83], [-17.66, -3.8, 12.18], [-2.41, 2.82, 12.33], [-2.69, 1.2, 12.72], [-2.66, 0.0, 12.86], [-17.2, -1.2, 13.0], [-16.92, -2.82, 13.38], [-3.15, 3.8, 13.54], [-17.66, -3.17, 14.9], [-2.41, 4.15, 15.05], [-2.69, 5.77, 15.44], [-0.24, 0.0, 15.58], [-17.2, -5.77, 15.72], [-16.92, -4.15, 16.11], [-3.15, 3.17, 16.26], [-17.66, -3.8, 17.62], [-2.41, 2.82, 17.78], [-2.69, 1.2, 18.16], [-2.66, 0.0, 18.3], [-17.2, -1.2, 18.44], [-16.92, -2.82, 18.83], [-3.15, 3.8, 18.98], [-17.7, -3.2, 20.31], [-2.43, 4.23, 20.49], [-2.62, 5.9, 20.72], [-16.87, -6.88, 20.88], [-16.61, -5.7, 21.02], [-16.85, -4.11, 21.47], [-3.24, 3.42, 21.84], [-17.6, -3.67, 22.94], [-2.24, 2.73, 23.27], [-2.22, 1.08, 22.97], [-2.16, -0.1, 23.17], [-17.06, -0.87, 23.06], [-16.46, -2.41, 23.3], [-3.18, 3.36, 24.5], [-12.82, -4.29, 6.81], [-14.31, -4.64, 7.3], [-15.04, -6.13, 7.23], [-17.21, -0.37, 7.26], [-12.24, -1.54, 7.29], [-12.11, -3.18, 7.82], [-15.26, -3.47, 8.1], [-12.83, -3.23, 9.44], [-14.5, -2.87, 9.56], [-14.78, -1.2, 9.74], [-14.72, -0.04, 10.04], [-14.73, 1.13, 10.33], [-12.08, -4.18, 10.67], [-15.25, -3.78, 10.83], [-12.82, -3.8, 12.18], [-14.5, -4.15, 12.33], [-14.78, -5.77, 12.72], [-17.17, 0.0, 12.86], [-12.36, -1.2, 13.0], [-12.08, -2.82, 13.38], [-15.24, -3.17, 13.54], [-12.82, -3.17, 14.9], [-14.5, -2.82, 15.05], [-14.78, -1.2, 15.44], [-14.75, 0.0, 15.58], [-14.78, 1.2, 15.72], [-12.08, -4.15, 16.11], [-15.24, -3.8, 16.26], [-12.82, -3.8, 17.62], [-14.5, -4.15, 17.78], [-14.78, -5.77, 18.16], [-17.17, 0.0, 18.3], [-12.36, -1.2, 18.44], [-12.08, -2.82, 18.83], [-15.24, -3.17, 18.98], [-12.84, -3.1, 20.37], [-14.48, -2.58, 20.45], [-14.67, -0.91, 20.54], [-14.73, 0.22, 20.98], [-14.84, 1.34, 21.39], [-12.08, -3.98, 21.67], [-15.35, -3.24, 21.86], [-12.79, -3.45, 23.16], [-14.44, -3.77, 23.42], [-14.64, -5.46, 23.44], [-17.01, 0.33, 23.27], [-12.12, -1.06, 24.57], [-11.86, -2.82, 24.52], [-15.34, -2.79, 24.45], [-7.39, 4.82, 42.72], [-6.6, 2.44, 43.6], [-4.25, 2.71, 42.18], [-3.37, -0.01, 42.02], [-3.05, -0.84, 39.36], [-4.6, 3.49, 39.46], [-2.16, 3.56, 38.11], [-1.28, 0.91, 38.11], [-5.18, -1.67, 35.47], [-6.72, 2.66, 35.48], [-4.27, 2.68, 34.16], [-3.4, 0.04, 34.16], [-3.06, -0.8, 31.52], [-4.61, 3.53, 31.53], [-2.13, 3.52, 30.24], [-1.29, 0.87, 30.26], [-5.13, -1.77, 27.6], [-6.28, 2.7, 27.58], [-3.61, 2.61, 26.41], [-3.46, -0.14, 26.24], [-11.62, 3.08, 42.72], [-10.83, 0.7, 43.6], [-8.48, 0.97, 42.18], [-7.6, -1.75, 42.02], [-7.28, -2.58, 39.36], [-8.83, 1.75, 39.46], [-6.39, 1.81, 38.11], [-5.51, -0.83, 38.11], [-9.41, -3.41, 35.47], [-10.95, 0.91, 35.48], [-8.5, 0.94, 34.16], [-7.63, -1.7, 34.16], [-7.3, -2.54, 31.52], [-8.84, 1.78, 31.53], [-6.36, 1.79, 30.21], [-5.52, -0.87, 30.21], [-9.72, -3.55, 26.69], [-10.6, 1.16, 27.35], [-8.12, 1.64, 25.81], [-7.75, -1.61, 26.31], [-15.85, 1.34, 42.72], [-15.06, -1.04, 43.6], [-12.71, -0.77, 42.18], [-11.83, -3.49, 42.02], [-11.51, -4.32, 39.36], [-13.06, 0.0, 39.46], [-10.62, 0.07, 38.11], [-9.74, -2.57, 38.11], [-13.64, -5.15, 35.47], [-15.18, -0.83, 35.48], [-12.74, -0.8, 34.16], [-11.86, -3.44, 34.16], [-11.53, -4.28, 31.52], [-13.07, 0.04, 31.53], [-10.56, 0.02, 30.17], [-9.75, -2.64, 29.98], [-14.35, -5.56, 27.85], [-15.07, -0.7, 27.65], [-12.51, -0.67, 26.7], [-12.54, -3.48, 26.83], [-3.16, 6.56, 42.72], [-2.37, 4.19, 43.6], [-16.94, -2.52, 42.18], [-16.06, -5.24, 42.02], [-15.74, -6.07, 39.36], [-17.29, -1.74, 39.46], [-14.85, -1.67, 38.11], [-13.98, -4.31, 38.11], [-0.95, 0.07, 35.47], [-2.49, 4.4, 35.48], [-16.97, -2.54, 34.16], [-16.09, -5.18, 34.16], [-15.76, -6.03, 31.52], [-17.3, -1.7, 31.53], [-14.86, -1.64, 30.28], [-14.02, -4.3, 30.28], [-1.15, -0.24, 27.71], [-1.96, 4.44, 27.65], [-16.22, -2.91, 26.41], [-16.44, -5.62, 26.21]], "largest_force_eV_per_A": 0.052}, "run_times": ["structure search with the learned potential PET-MAD and D3 (276 atoms): 858 s on 16 vCPUs (Intel Xeon).", "r²SCAN+rVV10 potentials and edges of a bulk crystal in our DFT code, 2 runs (4 to 14 atoms): 5 to 13 s each on 16 vCPUs (AMD EPYC).", "HSE06 band edges of a bulk crystal in our DFT code, 2 runs (4 to 14 atoms): 11 to 16 s each on 16 vCPUs (AMD EPYC).", "r²SCAN+rVV10 relaxation of a slab in our DFT code, 3 runs (80 to 276 atoms): 40 to 784 s each on 16 vCPUs (AMD EPYC).", "r²SCAN+rVV10 single point of a slab in our DFT code, 3 runs (80 to 276 atoms): 86 to 463 s each on 16 vCPUs (AMD EPYC, Intel Xeon)."]}